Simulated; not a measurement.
{"formula": "MgV2O6", "space_group": "C2/c", "property": "lattice thermal conductivity", "of": {"temperature_K": 300}, "method": {"name": "the phonons' Boltzmann equation with three-phonon, four-phonon and isotope scattering, and wave-like tunnelling between branches, on forces from r²SCAN", "program": "The DFT code, phono3py 4.13 and FourPhonon 1.3, with our own scripts for the force constants", "known_error": "In our test of r²SCAN near 300 K on 44 crystals that are bonded in three dimensions, it lay typically 13% above single crystals' measured values and 50% above polycrystals', and one in ten was off by a factor of 2."}, "notes": ["The crystal is taken as perfectly ordered, and any mixing of its elements on one kind of site, as in a solid solution, would usually lower the conductivity, and greatly if their masses differ widely.", "The conductivity is a mean over directions, for the perfect lattice as it is at 0 K, whether or not that survives to this temperature.", "The force constants were fitted to the forces in 78 randomly displaced supercells, with Born charges found by perturbation theory with r²SCAN.", "The strongest bonds set the cubic forces' share, which says little of a loosely held atom.", "The carriers' medians are weighted by the heat that each mode carries, and that of the free path needn't be the product of the other two. These medians follow whichever modes still carry the heat, so more scattering can raise them.", "The carriers' speed along a direction is only its part that way, and the figures that name no direction are of the mean.", "Branches are counted from the lowest at each wavevector.", "The phonons' mesh has 350 wavevectors, and a listed mode's share of the heat is that of all its equivalent wavevectors together. The modes nearest Γ also stand for the longer waves that the mesh misses, so their shares, and those of the lowest frequencies, depend on the mesh. The four-phonon rates are sampled at random, so the lifetime and share of a mode that is scattered mostly that way can be far off.", "Tunnelling between branches is in the conductivity, and is left out of the shares of the heat and of the medians.", "An element's sites are numbered in the order in which the structure lists them.", "Wavevectors q are in the reciprocal axes of the conventional cell.", "The remaining notes are on the crystal's structure and ground state.", "In our tests on thirteen oxides of pentavalent V, the gap in r²SCAN was from 13% narrower than the measured one to 30% wider, and more often wider."], "structure": {"cell": {"a": 10.004, "b": 8.972, "c": 5.789, "beta": 110.86}, "sites": [["Mg", "4e", 0, 0.0859, 0.25], ["V", "8f", 0.2037, 0.4102, 0.2461], ["O", "8f", 0.117, 0.0781, 0.6381], ["O", "8f", 0.1387, 0.4915, 0.9492], ["O", "8f", 0.1484, 0.2371, 0.2272]], "relaxed_in": "r²SCAN", "starting_structure": "a guess, made by putting other elements into another crystal's structure, and relaxing or resizing it with learned potentials"}, "values": {"conductivity_W_per_m_K": 3.5, "conductivity_by_axis_W_per_m_K": {"a": 3.0, "b": 2.9, "c": 5.2}, "principal_conductivities_W_per_m_K": [2.5, 2.9, 5.2], "isotopically_pure_conductivity_W_per_m_K": 3.6, "conductivity_in_100_nm_grains_W_per_m_K": 3.0, "conductivity_by_axis_within_one_100_nm_grain_W_per_m_K": {"a": 2.6, "b": 2.3, "c": 4.5}, "frequency_below_which_heat_is_carried_in_100_nm_grains_cm-1": {"50%": 102, "90%": 703}, "percent_of_heat_by_the_lowest_three_branches_in_100_nm_grains": 43, "lattice_thermal_diffusivity_mm2_per_s": 1.6, "isochoric_heat_capacity_MJ_per_m3_K": 2.21, "heat_carriers": {"median_free_path_nm": 6.7, "median_speed_km_per_s": 2.9, "median_lifetime_ps": 2.7, "percent_of_heat_capacity_that_carries_half_the_heat": 2.5}, "heat_carriers_along_the_best_direction": {"median_speed_km_per_s": 2.8, "median_lifetime_ps": 1.9, "percent_of_heat_capacity_that_carries_half_the_heat": 2.3}, "heat_carriers_along_the_worst_direction": {"median_speed_km_per_s": 1.8, "median_lifetime_ps": 3.9, "percent_of_heat_capacity_that_carries_half_the_heat": 0.7}, "frequency_below_which_heat_is_carried_cm-1": {"50%": 77, "90%": 571}, "percent_of_heat_by_frequency_cm-1": {"0 to 100": 58, "100 to 200": 21, "200 to 300": 7, "300 to 400": 3, "400 to 500": 0, "500 to 600": 2, "600 to 700": 1, "700 to 800": 5, "over 800": 3}, "percent_of_heat_by_branch": {"1": 18, "2": 20, "3": 14, "4": 4, "5": 4, "6": 2, "7 to 54": 37}, "modes_that_carry_the_most_heat": [{"branch": 1, "at": "q = (0, 0, 1/7)", "equivalent_wavevectors": 2, "frequency_cm-1": 26, "speed_km_per_s": 3.0, "lifetime_ps": 52, "percent_of_heat": 3.1}, {"branch": 3, "at": "q = (0, 1/5, 0)", "equivalent_wavevectors": 2, "frequency_cm-1": 38, "speed_km_per_s": 4.8, "lifetime_ps": 23, "percent_of_heat": 3.0}, {"branch": 3, "at": "q = (1/5, 0, 0)", "equivalent_wavevectors": 2, "frequency_cm-1": 41, "speed_km_per_s": 5.6, "lifetime_ps": 14, "percent_of_heat": 2.3}, {"branch": 2, "at": "q = (0, 0, 1/7)", "equivalent_wavevectors": 2, "frequency_cm-1": 28, "speed_km_per_s": 3.3, "lifetime_ps": 32, "percent_of_heat": 2.3}, {"branch": 2, "at": "q = (1/5, 1/5, 0)", "equivalent_wavevectors": 4, "frequency_cm-1": 33, "speed_km_per_s": 3.1, "lifetime_ps": 19, "percent_of_heat": 1.7}, {"branch": 1, "at": "q = (0, 1/5, 0)", "equivalent_wavevectors": 2, "frequency_cm-1": 22, "speed_km_per_s": 2.6, "lifetime_ps": 42, "percent_of_heat": 1.6}, {"branch": 2, "at": "q = (1/5, 1/5, −1/7)", "equivalent_wavevectors": 4, "frequency_cm-1": 40, "speed_km_per_s": 3.3, "lifetime_ps": 15, "percent_of_heat": 1.6}, {"branch": 3, "at": "q = (0, 1/5, 1/7)", "equivalent_wavevectors": 4, "frequency_cm-1": 60, "speed_km_per_s": 4.5, "lifetime_ps": 7.5, "percent_of_heat": 1.6}], "heat_capacity_weighted_anharmonic_linewidth_percent_of_frequency": 2.8, "cubic_forces_at_classical_thermal_displacements_percent_of_harmonic": 16, "four_phonon_percent_of_heat_carrying_phonons_scattering": 24, "tunnelling_percent_of_conductivity": 14}, "ground_state": {"method": "r²SCAN", "program": "dft", "energy_above_hull_meV_per_atom": 0, "magnetic_order": "none"}, "notes_on_the_results": {"notes": ["The direction of the lowest principal value lies 5° from the normal to b and c.", "The conductivity would be 35% higher without four-phonon scattering, and 1% lower in the relaxation-time approximation.", "Our own correction for the longest sound waves, which phono3py's mesh samples poorly, gives 11% of the conductivity.", "The grains' walls are taken to scatter every phonon. The conductivity in grains includes 0.50 W/(m K) of tunnelling, which was calculated again with the walls' scattering added to the modes' widths. The values by axis within one grain include tunnelling.", "Tunnelling isn't calculated again for the mean values without four-phonon scattering and with one isotope of each element, but is held at 0.50 W/(m K).", "By the fitted force constants, the lowest optical mode at Γ is 72 cm⁻¹, with 56% of its kinetic energy on O (37% on O3 and 17% on O2) and 44% on V; and the lowest mode of the waves that double the cell, at the zone-boundary point q = (1, 0, 0), is 31 cm⁻¹, with 57% of its kinetic energy on O (30% on O3 and 22% on O2) and 43% on V. Under 40 cm⁻¹ the fit can be off by tens of cm⁻¹, and can hide a weak instability. A mode can be low because its atoms are heavy, so these shares needn't show which atom is held most loosely.", "A separate calculation of its harmonic spectrum, by frozen waves, found no imaginary mode at its own wavevectors."]}, "run_times": {"this_property": ["Drawing of randomly displaced supercells: 2 s on 4 vCPUs (Intel Xeon).", "r²SCAN single point, 20 runs: from 21 s (54 atoms, 4 k-points) to 32 s (90 atoms, 2 k-points) on 4 vCPUs (AMD EPYC), summing to 9.2 min.", "r²SCAN single point, 62 runs: from 8 s (72 atoms, 4 k-points) to 34 s (90 atoms, 6 k-points) on 16 vCPUs, summing to 16 min.", "r²SCAN DFPT permittivity and Born charges with their ground state (18 atoms, 36 k-points, further k-points of its own for the field's response): 11 s on 16 vCPUs (AMD EPYC).", "phono3py and FourPhonon, phonon Boltzmann transport with three-phonon scattering and randomly sampled four-phonon processes, after a fit of force constants to given forces (18 atoms, 350 three-phonon q-points): 4.7 min on 16 vCPUs (AMD EPYC).", "Together these used 6.1 vCPU-hours."]}}